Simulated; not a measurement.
{"formula": "Ga2GeO4", "space_group": "Ama2", "property": "phonon spectrum", "method": {"name": "harmonic phonons by finite displacements in r²SCAN", "program": "The DFT code for the forces and phonopy 4.13 for the dynamical matrices, with our own scripts for the force constants, their interpolation and the sums", "known_error": "In our tests of r²SCAN on insulators without moments, the highest optical frequency at Γ, without any longitudinal shift, was typically 1.3% from the measured one (91 crystals) and the entropy at 298 K 1.2% (62), with nine in ten within about 6 and 4%, but one soft polar mode was 30% too low. Those tests had phonopy's usual interpolation, and not this one, which hasn't been tested against measurement. It's least sure for the softest sound waves, which it can make too stiff or too soft, and so for the displacements, above all in layers, chains or molecules."}, "notes": ["The force constants are from frozen waves at 6 distinct wavevectors, on a superlattice that is at least 10 Å across.", "The LO–TO splitting is from Born charges and ε∞ found by perturbation theory with r²SCAN.", "The optical frequencies at Γ are without the shift of the longitudinal modes.", "The sums over the modes are given whether or not the crystal survives to each temperature, and leave out anharmonicity and thermal expansion.", "An instability between the calculated wavevectors could be missed, as could a weak one to a uniform strain.", "The Debye temperature is that of a Debye spectrum with the same mean frequency, and can lie far from the usual one, which rests on the sound waves.", "Wavevectors q are in the reciprocal axes of the conventional cell. After ≡ comes the shortest equivalent one.", "The remaining notes are on the crystal's structure and ground state.", "The gap in r²SCAN is typically 20 to 30% too narrow, by our tests."], "values": {"has_imaginary_modes": false, "highest_frequency_cm-1": 916, "optical_frequencies_at_gamma_cm-1": [36, 92, 118, 126, 129, 132, 150, 159, 188, 196, 196, 198, 213, 234, 237, 244, 253, 281, 284, 290, 314, 374, 401, 408, 422, 490, 506, 506, 523, 587, 618, 625, 625, 667, 672, 684, 706, 869, 874], "highest_longitudinal_frequency_at_gamma_cm-1": 916, "frequencies_at_zone_boundary_cm-1": {"q = (1/2, 0, 0)": [31, 31, 64, 64, 86, 86, 133, 133, 142, 142, 175, 175, 196, 196, 213, 213, 232, 232, 260, 260, 291, 291, 303, 303, 384, 384, 418, 418, 494, 494, 554, 554, 611, 611, 637, 637, 677, 677, 705, 705, 874, 874], "q = (0, 0, 1) ≡ (0, 1, 0)": [38, 55, 80, 96, 110, 123, 125, 127, 134, 143, 167, 179, 180, 193, 194, 201, 236, 236, 241, 267, 267, 292, 297, 303, 388, 403, 410, 427, 487, 504, 508, 515, 597, 607, 633, 649, 668, 668, 687, 722, 888, 910], "q = (1/2, 0, 1) ≡ (1/2, 1, 0)": [53, 53, 72, 72, 119, 119, 128, 128, 149, 149, 162, 162, 187, 187, 200, 200, 219, 219, 269, 269, 278, 278, 299, 299, 398, 398, 414, 414, 490, 490, 538, 538, 591, 591, 630, 630, 672, 672, 705, 705, 899, 899], "q = (0, 1/2, 1/2)": [66, 72, 91, 94, 101, 115, 120, 135, 136, 146, 151, 152, 162, 177, 210, 212, 223, 223, 256, 262, 283, 292, 299, 316, 379, 387, 414, 427, 508, 511, 519, 523, 604, 611, 613, 631, 680, 683, 709, 714, 876, 882], "q = (1/2, 1/2, 1/2)": [72, 83, 85, 90, 111, 113, 118, 129, 142, 146, 151, 155, 166, 175, 201, 203, 224, 232, 248, 273, 283, 294, 297, 316, 379, 381, 411, 429, 508, 511, 525, 527, 604, 607, 621, 622, 682, 683, 709, 714, 878, 879]}, "dispersion_cm-1": {"(ζ, 0, 0)": {"ζ = 0": [0, 0, 0, 36, 92, 118, 126, 132, 150, 156, 159, 188, 196, 196, 198, 213, 234, 244, 253, 275, 281, 290, 292, 314, 374, 401, 408, 422, 490, 506, 523, 587, 597, 618, 625, 654, 667, 684, 703, 706, 873, 874], "ζ = 1/4*": [19, 31, 34, 52, 91, 95, 135, 138, 146, 149, 159, 189, 190, 201, 204, 212, 228, 246, 251, 267, 290, 291, 292, 311, 376, 394, 413, 421, 491, 500, 534, 574, 604, 616, 629, 648, 671, 682, 704, 706, 873, 874], "ζ = 1/2": [31, 31, 64, 64, 86, 86, 133, 133, 142, 142, 175, 175, 196, 196, 213, 213, 232, 232, 260, 260, 291, 291, 303, 303, 384, 384, 418, 418, 494, 494, 554, 554, 611, 611, 637, 637, 677, 677, 705, 705, 874, 874]}, "(0, ζ, 0)": {"ζ = 0": [0, 0, 0, 36, 96, 118, 126, 129, 132, 150, 159, 188, 196, 196, 198, 213, 234, 237, 249, 253, 281, 284, 290, 327, 374, 408, 422, 423, 490, 506, 509, 523, 587, 625, 625, 643, 667, 672, 706, 725, 869, 916], "ζ = 1/2*": [31, 32, 64, 75, 97, 107, 121, 137, 140, 150, 165, 181, 188, 189, 200, 206, 232, 242, 245, 259, 271, 286, 297, 314, 379, 408, 413, 430, 488, 504, 512, 516, 591, 613, 637, 638, 668, 676, 691, 723, 880, 913], "ζ = 1": [38, 55, 80, 96, 110, 123, 125, 127, 134, 143, 167, 179, 180, 193, 194, 201, 236, 236, 241, 267, 267, 292, 297, 303, 388, 403, 410, 427, 487, 504, 508, 515, 597, 607, 633, 649, 668, 668, 687, 722, 888, 910]}, "(0, 0, ζ)": {"ζ = 0": [0, 0, 0, 36, 92, 118, 126, 129, 135, 150, 159, 188, 196, 196, 208, 213, 234, 237, 244, 254, 284, 290, 295, 314, 377, 401, 408, 422, 506, 506, 523, 580, 611, 618, 625, 625, 672, 684, 706, 710, 869, 874], "ζ = 1/2*": [72, 76, 98, 101, 104, 113, 119, 128, 136, 145, 148, 158, 158, 162, 215, 216, 219, 223, 267, 270, 281, 285, 301, 308, 379, 388, 416, 426, 507, 511, 515, 527, 604, 609, 614, 634, 684, 686, 707, 711, 876, 881], "ζ = 1": [38, 55, 80, 96, 110, 123, 125, 127, 134, 143, 167, 179, 180, 193, 194, 201, 236, 236, 241, 267, 267, 292, 297, 303, 388, 403, 410, 427, 487, 504, 508, 515, 597, 607, 633, 649, 668, 668, 687, 722, 888, 910]}}, "density_of_states": {"bin_width_cm-1": 50, "percent_of_modes": [1, 9, 12, 12, 8, 11, 3, 4, 5, 1, 8, 2, 8, 5, 4, 0, 0, 4, 0]}, "mean_frequency_cm-1": 356, "mean_frequency_by_element_cm-1": {"Ga": 248, "Ge": 183, "O": 453}, "debye_temperature_of_the_mean_frequency_K": 683, "widest_gap_cm-1": 144, "branch_groups": [{"branches": 24, "range_cm-1": [0, 327], "kinetic_energy_percent": {"Ga": 39, "O": 38, "Ge": 23}}, {"branches": 4, "range_cm-1": [374, 430], "kinetic_energy_percent": {"O": 59, "Ga": 35}}, {"branches": 8, "range_cm-1": [487, 654], "kinetic_energy_percent": {"O": 89}}, {"branches": 4, "range_cm-1": [667, 725], "kinetic_energy_percent": {"O": 91}}, {"branches": 2, "range_cm-1": [869, 916], "kinetic_energy_percent": {"O": 92}}], "zero_point_energy_meV_per_atom": 66.2, "vibrational_free_energy_meV_per_atom": {"50 K": 66, "100 K": 64, "200 K": 53, "298 K": 35, "600 K": -57, "1000 K": -235}, "vibrational_entropy_J_per_K_mol_atoms": {"50 K": 1.8, "100 K": 6.1, "200 K": 14.5, "298 K": 21.4, "600 K": 36.3, "1000 K": 48.4}, "isochoric_heat_capacity_J_per_K_mol_atoms": {"50 K": 3.8, "100 K": 8.9, "200 K": 15.4, "298 K": 19.0, "600 K": 23.0, "1000 K": 24.2}, "isochoric_specific_heat_at_298_K_J_per_g_K": 0.482, "mean_on_site_force_constant_N_per_m": {"Ga": 370, "Ge": 198, "O": 246}, "rms_displacement_along_one_axis_at_298_K_Å": {"Ga": 0.087, "Ge": 0.091, "O": 0.11}, "rms_displacement_along_one_axis_at_0_K_Å": {"Ga": 0.04, "Ge": 0.042, "O": 0.061}, "rms_displacement_by_axis_at_298_K_Å": {"Ga": {"a": 0.088, "b": 0.096, "c": 0.076}, "Ge": {"a": 0.093, "b": 0.092, "c": 0.088}, "O": {"a": 0.121, "b": 0.115, "c": 0.091}}}, "structure": {"cell": {"a": 8.284, "b": 9.78, "c": 5.077}, "sites": [["Ga", "8c", 0.0505, 0.1667, 0], ["Ge", "4b", 0.25, 0.0807, 0.4879], ["O", "4a", 0, 0, 0.1148], ["O", "4b", 0.25, 0.1902, 0.1768], ["O", "8c", 0.0786, 0.1971, 0.6438]], "relaxed_in": "r²SCAN", "starting_structure": "a guess, made by putting other elements into another crystal's structure, and relaxing or resizing it with learned potentials"}, "ground_state": {"method": "r²SCAN", "program": "dft", "energy_above_hull_meV_per_atom": 124, "magnetic_order": "none"}, "notes_on_the_results": {"notes": ["For the interpolation, each force constant, apart from the dipoles' part, which is summed by Ewald's method, is shared among its pair's periodic images, with weights that fall as the seventh power of their distance, and the shares are then adjusted to meet Born and Huang's conditions of rotational invariance and zero stress. That leaves the modes at the superlattice's own wavevectors as they were calculated.", "The zone's boundary is listed only where a wave doubles the cell. The softest mode there has 49% of its kinetic energy on Ga, 26% on O and 25% on Ge, and moves the atoms mostly along b. O moves furthest.", "The dispersion's lines are in the reciprocal axes of the conventional cell, and run from Γ up to the wave that doubles the primitive cell. A point with * is interpolated, which is least sure for the lowest branches, and can make a real mode imaginary, or an imaginary one real. At ζ = 0 the longitudinal modes have their shift for that direction."]}, "run_times": {"this_property": ["r²SCAN single point, 25 runs (14 atoms, 64 k-points): 14 to 22 s each on 4 vCPUs (AMD EPYC), summing to 7.8 min.", "r²SCAN single point, 78 runs (28 atoms, 32 k-points): 11 to 18 s each on 16 vCPUs (AMD EPYC), summing to 17 min.", "r²SCAN DFPT permittivity and Born charges with their ground state (14 atoms, 48 k-points, further k-points of its own for the field's response): 12 s on 16 vCPUs (AMD EPYC).", "phonopy, phonon spectrum and thermal properties from given force constants (14 atoms): 5 s on 4 vCPUs (AMD EPYC).", "phonopy, phonon spectrum and thermal properties from given force constants (14 atoms): 27 s on 1 vCPU (Intel Xeon).", "phonopy, phonon density of states from given force constants (14 atoms): 9 s on 1 vCPU (Intel Xeon).", "phonopy, phonon dispersion from given force constants (14 atoms): 1 s on 1 vCPU (Intel Xeon).", "Together these used 5.2 vCPU-hours."]}}